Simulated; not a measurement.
{"series": "Guests at the Σ9 (114)[1-10] symmetric tilt boundary of Ir (fcc)", "what_changes": "the guest", "about": "These values are gathered from the members' own records, and the series may have further members that aren't given here. A pair of members is compared in the methods that have both. The methods disagree on it if two put it in opposite orders, each by more than any stated margin, and it's otherwise too close to tell if one is within that margin. Signs are counted likewise. A percentage is null where the mean size is within the margin. Agreement between methods doesn't show that they're right.", "quantities": [{"quantity": "segregation energy, in eV: the guest's lowest form at the boundary less its lowest in the bulk, so negative where it's bound", "methods_and_checks": [{"for": ["H", "B", "C", "N", "O", "F", "Mg", "Al", "Si", "P", "S", "Cl", "Ti", "Cu", "Zn", "Mo", "Ru", "Sn", "Ta", "W", "Th"], "about": "r²SCAN relaxations, from a learned potential's search, with the other methods as single points on those structures, scaled to their own lattices. They're at 0 K, with one guest in a small periodic cell. In our tests on 14 cases in metals, twice the area moved the lowest segregation energy by 0.04 eV on average (6% of the mean size, and at most 0.20 eV), and the change in the work of separation by 0.05 eV on average (5% of the mean size, and at most 0.39 eV). Harder searches on other potentials found a form over 0.05 eV lower, in the bulk or at the boundary, in none of 40 random cases, and on the faces in 1 of 40. This sort missed its lab check, of segregation energies in metals. Differences between guests' enthalpies in one metal were off by 0.43 eV, or 139% of their measured size. The median of three of our higher-energy boundaries stood for a polycrystal. Ours is the lowest site's energy at 0 K, while a measurement is made hot, and averages over many sites."}, {"for": ["Mn", "Co"], "about": "r²SCAN relaxations, from a learned potential's search, with the other methods as single points on those structures, scaled to their own lattices. They're at 0 K, with one guest in a small periodic cell. In our tests on 14 cases in metals, twice the area moved the lowest segregation energy by 0.04 eV on average (6% of the mean size, and at most 0.20 eV), and the change in the work of separation by 0.05 eV on average (5% of the mean size, and at most 0.39 eV). Harder searches on other potentials found a form over 0.05 eV lower, in the bulk or at the boundary, in none of 40 random cases, and on the faces in 1 of 40. This sort missed its lab check, of segregation energies in metals. Differences between guests' enthalpies in one metal were off by 0.43 eV, or 139% of their measured size. The median of three of our higher-energy boundaries stood for a polycrystal. Ours is the lowest site's energy at 0 K, while a measurement is made hot, and averages over many sites."}], "members": [{"member": "H", "r²SCAN": -0.8, "PBEsol": -0.76, "RPBE": -0.71}, {"member": "B", "r²SCAN": -1.68, "PBEsol": -1.9, "RPBE": -1.56}, {"member": "C", "note": "In PBEsol, at the boundary, there's no value. Another form or spin state lies over 0.05 eV below r²SCAN's lowest there, in that method.", "r²SCAN": -1.83, "RPBE": -1.55}, {"member": "N", "r²SCAN": -1.55, "PBEsol": -1.75, "RPBE": -1.42}, {"member": "O", "r²SCAN": -1.52, "PBEsol": -1.55, "RPBE": -1.37}, {"member": "F", "r²SCAN": -1.67, "PBEsol": -1.57, "RPBE": -1.54}, {"member": "Mg", "r²SCAN": -0.73, "PBEsol": -0.79, "RPBE": -0.75}, {"member": "Al", "r²SCAN": -0.36, "PBEsol": -0.42, "RPBE": -0.36}, {"member": "Si", "r²SCAN": -0.89, "PBEsol": -0.89, "RPBE": -0.87}, {"member": "P", "r²SCAN": -2.23, "PBEsol": -2.12, "RPBE": -2.04}, {"member": "S", "r²SCAN": -1.72, "PBEsol": -1.69, "RPBE": -1.49}, {"member": "Cl", "r²SCAN": -2.15, "PBEsol": -2.08, "RPBE": -2.0}, {"member": "Ti", "r²SCAN": -0.41, "PBEsol": -0.44, "RPBE": -0.42}, {"member": "Mn", "r²SCAN": -0.34, "RPBE": -0.21}, {"member": "Co", "r²SCAN": -0.22, "PBEsol": -0.34, "RPBE": -0.26}, {"member": "Cu", "r²SCAN": -0.46, "PBEsol": -0.49, "RPBE": -0.44}, {"member": "Zn", "r²SCAN": -0.48, "PBEsol": -0.53, "RPBE": -0.47}, {"member": "Mo", "r²SCAN": -0.34, "PBEsol": -0.41, "RPBE": -0.33}, {"member": "Ru", "r²SCAN": 0.0, "PBEsol": 0.0, "RPBE": 0.0}, {"member": "Sn", "r²SCAN": -1.17, "PBEsol": -1.28, "RPBE": -1.15}, {"member": "Ta", "r²SCAN": -0.58, "PBEsol": -0.67, "RPBE": -0.56}, {"member": "W", "r²SCAN": -0.36, "PBEsol": -0.46, "RPBE": -0.35}, {"member": "Th", "r²SCAN": -3.5, "PBEsol": -3.56, "RPBE": -3.24}], "agreement": {"margin": 0.05, "RPBE against r²SCAN": {"on_each_member's_sign": {"agree": 22, "disagree": 0, "too_close_to_tell": 1}, "on_each_pair's_order": {"agree": 233, "disagree": 0, "too_close_to_tell": 20}, "mean_difference": 0.0826, "mean_absolute_difference_as_percent_of_the_mean_size": 8.2, "mean_absolute_difference_in_changes_between_members_as_percent_of_their_mean_size": 11.4}, "PBEsol against r²SCAN": {"on_each_member's_sign": {"agree": 20, "disagree": 0, "too_close_to_tell": 1}, "on_each_pair's_order": {"agree": 192, "disagree": 2, "too_close_to_tell": 16}, "mean_difference": -0.0419, "mean_absolute_difference_as_percent_of_the_mean_size": 6.9, "mean_absolute_difference_in_changes_between_members_as_percent_of_their_mean_size": 10.2}}}, {"quantity": "change in the ideal work of separation, in eV for each guest, when the boundary is parted into two free faces, with the guest in its lowest form on or just under either face", "methods_and_checks": [{"for": ["H", "B", "C", "N", "O", "F", "Mg", "Al", "Si", "P", "S", "Cl", "Ti", "Cu", "Zn", "Mo", "Ru", "Sn", "Ta", "W", "Th"], "about": "r²SCAN relaxations, from a learned potential's search, with the other methods as single points on those structures, scaled to their own lattices. They're at 0 K, with one guest in a small periodic cell. In our tests on 14 cases in metals, twice the area moved the lowest segregation energy by 0.04 eV on average (6% of the mean size, and at most 0.20 eV), and the change in the work of separation by 0.05 eV on average (5% of the mean size, and at most 0.39 eV). Harder searches on other potentials found a form over 0.05 eV lower, in the bulk or at the boundary, in none of 40 random cases, and on the faces in 1 of 40. This sort passed its lab check, of the sign of a guest's effect on cohesion in metals. Most of those measurements are loose, and the size of the change is unchecked."}, {"for": ["Mn", "Co"], "about": "r²SCAN relaxations, from a learned potential's search, with the other methods as single points on those structures, scaled to their own lattices. They're at 0 K, with one guest in a small periodic cell. In our tests on 14 cases in metals, twice the area moved the lowest segregation energy by 0.04 eV on average (6% of the mean size, and at most 0.20 eV), and the change in the work of separation by 0.05 eV on average (5% of the mean size, and at most 0.39 eV). Harder searches on other potentials found a form over 0.05 eV lower, in the bulk or at the boundary, in none of 40 random cases, and on the faces in 1 of 40. This sort passed its lab check, of the sign of a guest's effect on cohesion in metals. Most of those measurements are loose, and the size of the change is unchecked."}], "members": [{"member": "H", "note": "The parted cell's thin grains or its second boundary changed as it relaxed. ", "r²SCAN": -0.96, "PBEsol": -0.88, "RPBE": -0.91}, {"member": "B", "note": "The parted cell's thin grains or its second boundary changed as it relaxed. ", "r²SCAN": -0.71, "PBEsol": -0.5, "RPBE": -0.53}, {"member": "C", "note": "In PBEsol, at the boundary, there's no value. Another form or spin state lies over 0.05 eV below r²SCAN's lowest there, in that method. The parted cell's thin grains or its second boundary changed as it relaxed. ", "r²SCAN": -0.79, "RPBE": -0.79}, {"member": "N", "note": "The parted cell's thin grains or its second boundary changed as it relaxed. ", "r²SCAN": -1.87, "PBEsol": -1.83, "RPBE": -1.93}, {"member": "O", "note": "The parted cell's thin grains or its second boundary changed as it relaxed. ", "r²SCAN": -2.53, "PBEsol": -2.82, "RPBE": -2.61}, {"member": "F", "note": "The parted cell's thin grains or its second boundary changed as it relaxed. ", "r²SCAN": -3.11, "PBEsol": -3.36, "RPBE": -3.15}, {"member": "Mg", "note": "The parted cell's thin grains or its second boundary changed as it relaxed. ", "r²SCAN": -0.7, "PBEsol": -0.9, "RPBE": -0.5}, {"member": "Al", "note": "The parted cell's thin grains or its second boundary changed as it relaxed. ", "r²SCAN": -0.47, "PBEsol": -0.36, "RPBE": -0.39}, {"member": "Si", "note": "The parted cell's thin grains or its second boundary changed as it relaxed. ", "r²SCAN": -0.95, "PBEsol": -0.91, "RPBE": -0.79}, {"member": "P", "note": "The parted cell's thin grains or its second boundary changed as it relaxed. ", "r²SCAN": -1.74, "PBEsol": -1.7, "RPBE": -1.59}, {"member": "S", "note": "The parted cell's thin grains or its second boundary changed as it relaxed. ", "r²SCAN": -3.49, "PBEsol": -3.32, "RPBE": -3.36}, {"member": "Cl", "note": "The parted cell's thin grains or its second boundary changed as it relaxed. ", "r²SCAN": -4.7, "PBEsol": -4.47, "RPBE": -4.55}, {"member": "Ti", "note": "The parted cell's thin grains or its second boundary changed as it relaxed. ", "r²SCAN": -0.21, "PBEsol": -0.12, "RPBE": -0.15}, {"member": "Mn", "r²SCAN": -0.3, "RPBE": -0.09}, {"member": "Co", "note": "The parted cell's thin grains or its second boundary changed as it relaxed. ", "r²SCAN": -0.36, "PBEsol": -0.12, "RPBE": -0.21}, {"member": "Cu", "note": "The parted cell's thin grains or its second boundary changed as it relaxed. ", "r²SCAN": -0.43, "PBEsol": -0.47, "RPBE": -0.47}, {"member": "Zn", "note": "The parted cell's thin grains or its second boundary changed as it relaxed. ", "r²SCAN": -0.81, "PBEsol": -0.9, "RPBE": -0.81}, {"member": "Mo", "note": "The parted cell's thin grains or its second boundary changed as it relaxed. ", "r²SCAN": -0.03, "PBEsol": 0.06, "RPBE": -0.03}, {"member": "Ru", "note": "The parted cell's thin grains or its second boundary changed as it relaxed. ", "r²SCAN": -0.11, "PBEsol": -0.1, "RPBE": -0.1}, {"member": "Sn", "note": "The parted cell's thin grains or its second boundary changed as it relaxed. ", "r²SCAN": -1.82, "PBEsol": -1.82, "RPBE": -1.7}, {"member": "Ta", "note": "The parted cell's thin grains or its second boundary changed as it relaxed. ", "r²SCAN": 0.08, "PBEsol": 0.22, "RPBE": 0.1}, {"member": "W", "note": "The parted cell's thin grains or its second boundary changed as it relaxed. ", "r²SCAN": -0.07, "PBEsol": 0.06, "RPBE": -0.05}, {"member": "Th", "note": "The parted cell's thin grains or its second boundary changed as it relaxed. ", "r²SCAN": -1.75, "PBEsol": -1.53, "RPBE": -1.28}], "agreement": {"margin": 0.05, "RPBE against r²SCAN": {"on_each_member's_sign": {"agree": 21, "disagree": 0, "too_close_to_tell": 2}, "on_each_pair's_order": {"agree": 238, "disagree": 1, "too_close_to_tell": 14}, "mean_difference": 0.0843, "mean_absolute_difference_as_percent_of_the_mean_size": 8.5, "mean_absolute_difference_in_changes_between_members_as_percent_of_their_mean_size": 9.8}, "PBEsol against r²SCAN": {"on_each_member's_sign": {"agree": 19, "disagree": 1, "too_close_to_tell": 1}, "on_each_pair's_order": {"agree": 193, "disagree": 0, "too_close_to_tell": 17}, "mean_difference": 0.0462, "mean_absolute_difference_as_percent_of_the_mean_size": 10.1, "mean_absolute_difference_in_changes_between_members_as_percent_of_their_mean_size": 12.1}}}]}